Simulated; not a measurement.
{"material": "Pnma GaO₂H(100) on F-43m TiPtSn(110)", "family": "junctions of semiconductors and insulators", "design": {"substrate": "TiPtSn", "film": "GaO2H", "fit": 1}, "method": "One abrupt interface between two stoichiometric slabs in vacuum, at 0 K, with the film strained to the substrate. Indices are on the axes of each space group's standard setting. Each crystal was relaxed beforehand in r²SCAN+rVV10 in VASP. The learned potential PET-MAD ranked its faces and endings, and with D3 chose the arrangement, and but for magnetic metals and some other magnets set the film's thinning and inner displacements and each slab's far face, which DFT holds as they are. r²SCAN+rVV10 in our DFT code (PAW, 480 eV, dipole correction) relaxed up to 6 Å on each side of the interface, and the same atoms of each slab alone, for up to three pairs of endings. The values are those of the pair with the highest work of separation less the cost of its two cuts, which is the potential's less what the bare slabs gain in DFT. Band edges are those of the unstrained bulk crystals in HSE06, plus any spin–orbit shift from r²SCAN in VASP, lined up by the atoms' potentials in each slab's middle, and followed to the interface along any field there.", "check_against_measurements": {"summary": "The valence offsets were compared with published measurements on 103 pairs, whatever face was measured, and the conduction offsets on 40, many of them derived from measured gaps. They were 0.91 and 0.93 eV off (root mean square). Half of the valence offsets were within 0.38 eV, but 19 missed by over 1 eV, and the worst by 3.9 eV. Sorted afterwards, those with a face that is said to be made neutral by a partly filled plane, or with a warning of a field, did no better than predicting no change, and those with a gap of over 6 eV were about 1.2 eV off. The work and the dipole are unchecked. About a fifth of the library was added after this comparison: most of its magnets, ordered alloys and semimetals, every crystal of over 24 atoms, and those with Pr, Nd or a noble gas.", "properties": {"valence offset": {"bar": "missed, with a mean error in a change of 0.92 eV, against a bar of 0.35 and 1.76 for predicting no change", "least_change_taken_as_resolved": "0.95 eV"}, "conduction offset": {"bar": "missed, with a mean error in a change of 0.70 eV, against a bar of 0.35 and 1.42 for predicting no change", "least_change_taken_as_resolved": "0.95 eV"}}}, "known_limit": "Our DFT code often warns that a k-mesh, which is shifted off Γ, lacks the crystal's symmetry. For 107 bulk crystals with that warning, the HSE06 gaps were within 0.1 eV of VASP's. Its effect on the slabs is untested.", "warnings": ["Nothing tests how far the two crystals would react in time, or whether this interface could be grown. Other faces, endings or oxygen contents can give very different values."], "caution": "Some of these results are doubtful; see the notes after them.", "substrate": {"formula": "TiPtSn", "space_group": "F-43m", "lattice_lengths_A": [6.178, 6.178, 6.178], "face": "(110)", "cells_in_the_ending": 1, "outer_planes_before_relaxing": "TiPtSn, TiPtSn at 2.2 Å", "on_the_relaxed_bare_face": "each element's outermost atom lies at a depth of 0.0 Å for Sn, 0.4 Å for Ti and 0.4 Å for Pt", "hse06_gap_eV": 1.21, "r2scan_rvv10_gap_without_spin_orbit_coupling_eV": 0.99, "spin_orbit_coupling_included": true, "bare_ionisation_energy_eV": 4.86, "bare_electron_affinity_eV": 3.65}, "film": {"formula": "GaO2H", "space_group": "Pnma", "lattice_lengths_A": [9.763, 2.968, 4.479], "face": "(100)", "cells_in_the_ending": 1, "outer_planes_before_relaxing": "O, H at 0.3 Å, Ga at 0.8 Å, O at 1.3 Å", "on_the_relaxed_bare_face": "each element's outermost atom lies at a depth of 0.0 Å for O, 0.2 Å for H and 1.0 Å for Ga", "note": "The lattice lengths are the unstrained crystal's, and the bare levels the strained film's.", "hse06_gap_eV": 5.52, "r2scan_rvv10_gap_without_spin_orbit_coupling_eV": 4.35, "spin_orbit_coupling_included": true, "bare_ionisation_energy_eV": 8.71, "bare_electron_affinity_eV": 3.18}, "fit": "2 cells of GaO₂H(100) on 1 of TiPtSn(110), with [001] along [1-10], in 27.0 Å² and 97 atoms; the film is strained by +4.1% and −2.5% in the plane and −0.5% along its normal", "values": {"valence_offset_eV": -4.32, "conduction_offset_eV": 0.0, "work_of_separation_J_per_m2": 1.62, "shortest_distance_across_A": 1.82, "interface_dipole_eV": -0.47, "alignment": "between types I and II, as the two conduction edges are nearly level"}, "standard_errors": {}, "definitions": {"valence_offset_eV": "The film's valence edge less the substrate's.", "conduction_offset_eV": "The film's conduction edge less the substrate's.", "work_of_separation_J_per_m2": "The energy to part the interface into two relaxed slabs, with the film still strained.", "shortest_distance_across_A": "The shortest distance between an atom of the substrate and one of the film.", "interface_dipole_eV": "How far joining raises the film's levels against the substrate's, from where a common vacuum level puts them."}, "search": ["the learned potential PET-MAD, with D3's dispersion, relaxed 32 placings, and has a work of separation of 1.65 J/m² for this one", "TiPtSn ends, before relaxing and in one cell of its face, in TiPtSn, TiPtSn at 2.2 Å", "GaO₂H ends, before relaxing and in one cell of its face, in O, H at 0.3 Å, Ga at 0.8 Å, O at 1.3 Å"], "other_endings": [], "bonding": "shortest distance across 1.82 Å (O–Ti, the film's atom first); contacts within 1.17 times their covalent radii and 0.7 Å of both atoms' shortest: O–Ti 3.7 per nm² at 1.82 Å, O–Sn 3.7 per nm² at 2.19 Å, Ga–Pt 3.7 per nm² at 2.53 Å", "structure": {"cell_A": [[4.369, 0.0, 0.0], [0.0, 6.178, 0.0], [0.0, 0.0, 56.0]], "symbols": "Ti Pt Sn Ti Pt Sn Ti Pt Sn Ti Pt Sn Ti Pt Sn Ti Pt Sn Ti Pt Sn Ti Pt Sn Ti Pt Sn Ti Pt Sn Ti Pt Sn O H Ga O O Ga H O O H Ga O O Ga H O O H Ga O O Ga H O O H Ga O O Ga H O O H Ga O O Ga H O O H Ga O O Ga H O O H Ga O O Ga H O O H Ga O O Ga H O", "substrate_atoms": 33, "positions_from_the_learned_potential_A": [[0.0, 6.03, 7.18], [2.19, 4.55, 7.18], [0.0, 2.91, 6.82], [2.19, 3.08, 9.17], [4.37, 1.53, 9.22], [2.18, 0.02, 9.25], [0.0, 6.18, 11.41], [2.18, 4.63, 11.39], [4.37, 3.09, 11.39], [2.18, 3.09, 13.57], [4.37, 1.54, 13.57], [2.18, 0.0, 13.57], [0.0, 6.18, 15.75], [2.18, 4.63, 15.75], [0.0, 3.09, 15.75], [2.18, 3.09, 17.94], [0.0, 1.54, 17.94], [2.18, 0.0, 17.94], [0.0, 0.0, 20.12], [2.18, 4.63, 20.12], [0.0, 3.09, 20.12], [2.18, 3.09, 22.31], [0.0, 1.54, 22.31], [2.18, 0.0, 22.31], [0.0, 0.01, 24.48], [2.18, 4.63, 24.47], [4.37, 3.09, 24.48], [2.18, 3.1, 26.63], [0.01, 1.53, 26.67], [2.2, 0.01, 26.63], [0.02, 6.1, 28.89], [2.16, 4.7, 28.78], [4.34, 3.23, 28.68], [1.74, 1.58, 49.18], [2.7, 1.58, 49.03], [0.94, 0.04, 48.19], [4.14, 1.58, 47.77], [2.01, 0.04, 46.64], [3.1, 1.58, 46.17], [0.79, 0.04, 45.64], [4.21, 0.04, 45.3], [2.46, 1.58, 44.26], [1.52, 1.6, 43.91], [3.58, 0.03, 43.4], [0.29, 1.57, 42.88], [2.47, 0.02, 41.83], [1.4, 1.57, 41.31], [3.71, 0.05, 40.81], [0.28, 0.02, 40.45], [2.02, 1.57, 39.41], [2.96, 1.55, 39.05], [0.91, 0.02, 38.54], [4.2, 1.57, 38.02], [2.02, 0.03, 36.97], [3.09, 1.57, 36.45], [0.78, 0.01, 35.95], [4.21, 0.03, 35.59], [2.46, 1.56, 34.55], [1.51, 1.57, 34.28], [3.6, 6.17, 33.73], [0.24, 1.56, 33.26], [2.46, 0.09, 32.05], [1.23, 1.59, 31.72], [3.23, 0.2, 31.38], [0.13, 0.45, 30.63], [1.74, 4.67, 49.18], [2.7, 4.67, 49.03], [0.94, 3.13, 48.19], [4.14, 4.67, 47.77], [2.01, 3.13, 46.64], [3.1, 4.67, 46.17], [0.79, 3.13, 45.64], [4.21, 3.13, 45.3], [2.46, 4.66, 44.26], [1.52, 4.69, 43.91], [3.58, 3.12, 43.4], [0.29, 4.66, 42.88], [2.47, 3.11, 41.83], [1.4, 4.66, 41.31], [3.71, 3.14, 40.81], [0.28, 3.11, 40.45], [2.02, 4.66, 39.41], [2.96, 4.64, 39.05], [0.91, 3.11, 38.54], [4.2, 4.66, 38.02], [2.02, 3.12, 36.97], [3.09, 4.66, 36.45], [0.78, 3.09, 35.95], [4.21, 3.12, 35.59], [2.46, 4.67, 34.46], [1.54, 4.67, 34.02], [3.57, 3.15, 33.69], [0.3, 4.68, 33.0], [2.45, 3.03, 32.08], [1.46, 4.57, 31.27], [3.63, 3.0, 31.26], [0.21, 2.99, 30.82]], "relaxed_positions_A": [[0.0, 6.03, 7.18], [2.19, 4.55, 7.18], [0.0, 2.91, 6.82], [2.19, 3.08, 9.17], [4.37, 1.53, 9.22], [2.18, 0.02, 9.25], [0.0, 6.18, 11.41], [2.18, 4.63, 11.39], [4.37, 3.09, 11.39], [2.18, 3.09, 13.57], [4.37, 1.54, 13.57], [2.18, 0.0, 13.57], [0.0, 6.18, 15.75], [2.18, 4.63, 15.75], [0.0, 3.09, 15.75], [2.18, 3.09, 17.94], [0.0, 1.54, 17.94], [2.18, 0.0, 17.94], [0.0, 0.0, 20.12], [2.18, 4.63, 20.12], [0.0, 3.09, 20.12], [2.18, 3.09, 22.31], [0.0, 1.54, 22.31], [2.18, 0.0, 22.31], [0.0, -0.01, 24.49], [2.18, 4.62, 24.47], [4.37, 3.08, 24.49], [2.18, 3.05, 26.66], [0.01, 1.52, 26.68], [2.19, -0.0, 26.64], [0.03, 6.11, 28.91], [2.18, 4.69, 28.8], [4.35, 3.23, 28.67], [1.72, 1.66, 49.2], [2.69, 1.66, 49.04], [0.93, 0.12, 48.2], [4.13, 1.66, 47.79], [2.0, 0.12, 46.66], [3.09, 1.66, 46.19], [0.78, 0.12, 45.65], [4.2, 0.12, 45.32], [2.45, 1.65, 44.28], [1.51, 1.68, 43.93], [3.57, 0.11, 43.42], [0.28, 1.65, 42.9], [2.46, 0.1, 41.85], [1.39, 1.65, 41.33], [3.7, 0.12, 40.83], [0.27, 0.1, 40.47], [2.01, 1.65, 39.42], [2.95, 1.63, 39.07], [0.89, 0.1, 38.56], [4.19, 1.65, 38.04], [2.01, 0.11, 36.99], [3.08, 1.65, 36.47], [0.76, 0.08, 35.97], [4.19, 0.1, 35.61], [2.45, 1.63, 34.6], [1.5, 1.64, 34.3], [3.6, 6.25, 33.73], [0.25, 1.64, 33.3], [2.46, 0.2, 32.1], [1.21, 1.67, 31.72], [3.21, 0.3, 31.41], [0.14, 0.54, 30.63], [1.72, 4.75, 49.2], [2.69, 4.75, 49.04], [0.93, 3.2, 48.2], [4.13, 4.75, 47.79], [2.0, 3.21, 46.66], [3.09, 4.75, 46.19], [0.78, 3.21, 45.65], [4.2, 3.21, 45.32], [2.45, 4.74, 44.28], [1.51, 4.77, 43.93], [3.57, 3.2, 43.42], [0.28, 4.74, 42.9], [2.46, 3.19, 41.85], [1.39, 4.74, 41.33], [3.7, 3.21, 40.83], [0.27, 3.19, 40.47], [2.01, 4.74, 39.42], [2.95, 4.72, 39.07], [0.89, 3.19, 38.56], [4.19, 4.74, 38.04], [2.01, 3.2, 36.99], [3.08, 4.74, 36.47], [0.76, 3.17, 35.97], [4.19, 3.19, 35.61], [2.44, 4.75, 34.5], [1.52, 4.74, 34.05], [3.57, 3.23, 33.69], [0.29, 4.76, 33.06], [2.43, 3.1, 32.14], [1.51, 4.63, 31.23], [3.64, 3.08, 31.26], [0.21, 3.08, 30.84]], "largest_force_eV_per_A": 0.068}, "notes_on_the_results": {"warnings": ["Alone, the slab of TiPtSn has states deep in its gap, as a face that isn't fully reconstructed does. Its bare levels, the dipole and the work may therefore be far from a real surface's, and so may the line-up where the crystals hardly bond.", "The crystals have begun to react or mix, and the values include that. These atoms have lost at least half of their shortest bonds to their own crystal, and are bonded to the other: 1 O of GaO₂H (from H to Ti)."]}, "run_times": ["structure search with the learned potential PET-MAD and D3 (97 atoms): 276 s on 16 vCPUs (Intel Xeon).", "r²SCAN+rVV10 potentials and edges of a bulk crystal in our DFT code, 2 runs (3 to 16 atoms): 5 to 7 s each on 16 vCPUs (AMD EPYC, Intel Xeon).", "HSE06 band edges of a bulk crystal in our DFT code, 2 runs (3 to 16 atoms): 7 to 8 s each on 16 vCPUs (AMD EPYC).", "r²SCAN+rVV10 relaxation of a slab in our DFT code, 3 runs (33 to 97 atoms): 67 to 652 s each on 16 vCPUs (AMD EPYC, Intel Xeon).", "r²SCAN+rVV10 single point of a slab in our DFT code, 3 runs (33 to 97 atoms): 24 to 108 s each on 16 vCPUs (AMD EPYC, Intel Xeon)."]}